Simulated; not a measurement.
{"formula": "SrLuSi4N7", "space_group": "P6_3mc", "property": "orbital make-up of the electronic states", "method": {"name": "r²SCAN, with Löwdin's projections of the states", "program": "our DFT code", "known_error": "In our tests on 61 crystals, our DFT code and VASP agreed within 0.05 eV on a centre and 1 point on a share nine times in ten, but another choice of orbitals often changes a share by 10 to 60% of itself, and typically moves a centre by 0.1 eV, or by 0.3 for an early metal's d and 0.7 for a metal's p."}, "notes": ["Our DFT code projects the states on free atoms' orbitals, made orthogonal by Löwdin's method, and our own script averages over energy, so counts and shares are approximate.", "A shell's centre is the mean energy of the middle 80% of its filled states, over all its element's atoms, and its marks are the means around their 10% and 90% points. Its count includes its share of the bonds, so a formally empty shell has one too.", "What a shell has below the lowest energy that is counted, as in the 2s bands of N, O and F, is left out, so its count can be short.", "Energies are from the valence-band top, and states are counted down to −12 eV. A shell may have gaps between its marks, so its centre is a mean and needn't be a level. Weight in a distant band can pull a mark far out, and the centre too.", "The shares of the highest filled and the lowest empty state are means over any states that are degenerate with them. Those within 0.3 eV can differ, since a flatter band nearby can outweigh that state.", "The rest of the states lies in shells that aren't named, such as most elements' outer s, or in no orbital, as between the atoms. At the lowest empty state it is so large that the named shells are a poor description. Most metals' empty p shells aren't projected on, so their neighbours' counts and shares take in part of that weight.", "The empty d shell of Sr is projected on for the shares, and not for the counts.", "The d shells of Sr and Lu are wide enough to take in part of the neighbours' states, so their weight in the filled states can be too high.", "r²SCAN puts Lu's filled 4f levels too high, so their centre is too shallow.", "These states are calculated without spin–orbit coupling, which would split Lu 4f.", "The remaining notes are on the crystal's structure and ground state.", "The gap in r²SCAN is typically 20 to 30% too narrow, by our tests."], "values": {"filled_shells": {"Lu 5d": {"electrons_per_atom": 1.4, "centre_eV": -3.26, "lower_mark_eV": -6.5, "upper_mark_eV": -1.1}, "Lu 4f": {"electrons_per_atom": 14.0, "centre_eV": -2.37, "lower_mark_eV": -2.7, "upper_mark_eV": -1.9}, "Si 3p": {"electrons_per_atom": 1.1, "centre_eV": -5.07, "lower_mark_eV": -7.7, "upper_mark_eV": -2.8}, "N 2p": {"electrons_per_atom": 4.5, "centre_eV": -3.43, "lower_mark_eV": -7.1, "upper_mark_eV": -0.9}}, "shares_within_0.3_eV_of_the_valence_band_top_percent": {"N 2p": 91, "Sr 4d": 2, "Lu 4f": 2, "Lu 5d": 2, "Si 3p": 1, "the rest": 3}, "shares_within_0.3_eV_of_the_conduction_band_bottom_percent": {"Si 3p": 28, "Sr 4d": 20, "Lu 5d": 6, "N 2p": 6, "the rest": 39}, "shares_of_the_highest_filled_state_percent": {"N 2p": 93, "Lu 4f": 2, "Si 3p": 1, "Lu 5d": 1, "Sr 4d": 1, "the rest": 2}, "shares_of_the_lowest_empty_state_percent": {"Si 3p": 21, "Lu 5d": 9, "N 2p": 5, "Sr 4d": 1, "the rest": 64}}, "structure": {"cell": {"a": 5.975, "c": 9.732}, "sites": [["Sr", "2b", "1/3", "2/3", 0], ["Lu", "2b", "1/3", "2/3", 0.3711], ["Si", "2a", 0, 0, 0.4468], ["Si", "6c", 0.1737, 0.8263, 0.6808], ["N", "2a", 0, 0, 0.2556], ["N", "6c", 0.1544, 0.8456, 0.5064], ["N", "6c", 0.4896, 0.5104, 0.7346]], "relaxed_in": "r²SCAN", "starting_structure": "a guess, made by putting other elements into another crystal's structure, and relaxing or resizing it with learned potentials"}, "ground_state": {"method": "r²SCAN", "program": "our DFT code", "energy_above_hull_meV_per_atom": 0, "magnetic_order": "none"}, "run_times": {"this_property": ["Our DFT code, r²SCAN single point with density of states, 2 runs (26 atoms, 75 k-points, 726-point k-mesh for the density of states): 59 to 67 s each on 16 vCPUs (Intel Xeon).", "Of these, the runs added for the analysis of the shells (methods run: r²SCAN) used 16 vCPU-minutes.", "Of these, the runs added for the analysis of the band edges (methods run: r²SCAN) used 18 vCPU-minutes.", "A calculation may also rest on runs that weren't added for it."]}}